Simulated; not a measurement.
{"reaction": "BF3 + HCl → BClF2 + HF", "what": "Protolysis in the gas: the Cl of HCl takes the place of F on B, and that leaves with its H.", "about": "One reaction of two uncharged molecules in the gas. The first is a precursor for atomic layer or chemical vapour deposition, a fragment of one or the product of its earlier exchanges, and the other a co-reactant, etchant, by-product or radical that it may meet. Such reactions run where doses overlap, and are only analogues of those on a surface. The reaction was listed by rule, so the same pair may react faster in another way, and its molecules may never have been made. Each is taken as a monomer, though some, such as BH3 and many of Al's, dimerise. Formulas show which atoms are joined, and no multiple bonds.", "method": {"program": "PySCF 2.15.1, in Gaussian basis sets with density fitting. Elements beyond Kr have scalar-relativistic core potentials, and lighter ones no relativity.", "search": "The learned potential OrbMol-v2 searched each molecule's shapes, conformers and spins. It sought the path from random guesses with the bonds half made, and by drawing the free molecules together, and followed each saddle down on both sides. Isomers of one complex are taken to interconvert freely.", "structures": "The lowest few forms of each molecule and the lowest path's saddles were relaxed in ωB97X-D3(BJ), in def2-TZVP with def2-SVP on C and H. So were that path's intermediates, and the reactants' complex and the deepest one where the potential binds them by over 34 kJ/mol, in one whole spin. That functional also gave the harmonic vibrations (by finite differences), the dipoles, the Mayer bond orders and the Hirshfeld charges, whose free atoms are spherical, spin-restricted Hartree–Fock ones.", "energies": "Single points on those structures in def2-TZVPD, with no counterpoise correction. ωB97M-V is the main method, and each molecule has the spin that is lowest in it. Open shells are unrestricted, and so is a singlet saddle, pair's complex or molecule with a partly filled d shell, where ωB97X-D3(BJ) finds that lower. Those states were tested for stability only in that functional, from which the others start. The d⁰ molecules of Cr, Ru and Os were tested too, unless a doubt says otherwise, but are taken as open shells only where all four functionals prefer that by 8 kJ/mol or more, since exact exchange favours it. Other singlet molecules are restricted and untested. r²SCAN has no exact exchange, and usually puts barriers too low. Spin–orbit coupling is left out, but for the levels of free O, OH and halogen atoms, which are from separate first-order PBE0 runs in our DFT code.", "CCSD(T)": "On restricted Hartree–Fock orbitals with a frozen core, in def2-TZVPP, plus MP2's change on going to def2-QZVPP. It isn't extrapolated to a complete basis. Transition metals' outer s and p shells, and the d shells of Ga to Br and In to I, are correlated in these valence bases with no counterpoise correction, which overbinds their saddles and complexes (by up to 26 kJ/mol, or 39%, in a few tests in MP2).", "thermal_terms": "Ideal gases at 1 bar, of rigid rotors with unscaled harmonic vibrations, each in one conformer. The entropy of modes under about 100 cm⁻¹ is damped by Grimme's formula. All the methods share these terms.", "rates": "Transition-state theory from the free reactants over each saddle, with Eckart's tunnelling. That is in series with their meeting, as hard spheres 5 Å across, and with the products' parting, by detailed balance with such a meeting (or for a single product, with its falling apart at kT/h). They're forward rates, in the limit of high pressure, with any complex in a steady state. An error of 10 kJ/mol changes one eightfold at 300 °C. The shared entropies' error can be tenfold too, and isn't in the spread."}, "known_errors": ["Against measurements on small molecules, ωB97M-V missed three of our five marks. Its reaction enthalpies are off by 7 kJ/mol on average (8%) in 27 cases with no transition metal, which passed, and by 20 (24%) in 14 with one, which missed. Its 16 rates of abstraction are off threefold on average, which passed. Its 12 other rates are off twentyfold, and their changes between like cases by 106%, which missed. The worst are its only two of transition metals: Ti(NMe2)4 with NH3 is ten million times too slow, for no known reason, and Fe(CO)4 with H2, which changes spin, 20,000 times too fast. Its 20 activation energies are off by 7 kJ/mol (42%), which missed. In that order CCSD(T), which lacks that Ti case, is off by 6%, 16%, elevenfold, eightfold and 21%. Four more cases have no calculated rate. Nearly all the rates are of silanes and germanes, and none is of Mo, W, Ru, Rh or Ir, nor of an exchange between centres, a silylation, an addition to an oxo or a transfer of O.", "In 47 random cases with a rate, most of them small, a separate search from other random starts gave one over ten times higher in 1 (2%), by 300,000 times, and over ten times lower in 2.", "DFT refines only the potential's lowest saddle for a stage, unless that fails. "], "molecules": {"BF3": {"spin": "singlet", "reacting_bonds": ["B–F 1.32 Å, order 1.25"], "charges_e": ["B +0.43"], "dipole_D": 0.0, "symmetry_number": 6}, "HCl": {"spin": "singlet", "reacting_bonds": ["H–Cl 1.28 Å, order 0.99"], "dipole_D": 1.26, "symmetry_number": 1}, "BClF2": {"spin": "singlet", "reacting_bonds": ["B–Cl 1.74 Å, order 1.30"], "charges_e": ["B +0.34"], "dipole_D": 0.26, "symmetry_number": 2}, "HF": {"spin": "singlet", "reacting_bonds": ["H–F 0.93 Å, order 0.97"], "dipole_D": 1.9, "symmetry_number": 1}}, "reaction_enthalpy_at_298_K_kJ_mol": {"ωB97M-V": 65.6, "PW6B95-D3(BJ)": 66.8, "PBE0-D3(BJ)": 61.9, "r²SCAN-D4": 66.2, "CCSD(T)": 67.1, "range": "5.2 kJ/mol, 8% of their mean size", "signs": "agree"}, "of_which_zero_point_kJ_mol": 2.3, "reaction_entropy_at_298_K_J_mol_K": 7.9, "ωB97M-V_reaction_free_energy_at_1_bar_kJ_mol": {"100 °C": 62.6, "200 °C": 61.7, "300 °C": 60.7, "400 °C": 59.7}, "paths": [{"whole_spin": "singlet", "tries": 192, "path": "The lowest found. A lower one may exist.", "stages": [{"saddle_between": "the reactants' complex and the products' complex, by descents in DFT", "imaginary_mode_cm-1": "934i", "enthalpy_over_the_free_reactants_at_298_K_kJ_mol": {"ωB97M-V": 108.2, "PW6B95-D3(BJ)": 110.1, "PBE0-D3(BJ)": 99.5, "r²SCAN-D4": 93.2, "CCSD(T)": 121.3, "range": "28.1 kJ/mol, 26% of their mean size", "signs": "agree"}, "of_which_zero_point_kJ_mol": 0.0, "entropy_at_298_K_J_mol_K": -136.0, "parting": ["B–F 1.55 Å, order 0.68", "H–Cl 1.57 Å, order 0.48"], "forming": ["B–Cl 2.02 Å, order 0.77", "H–F 1.15 Å, order 0.44"], "charge_on_the_first_reactants_atoms_e": -0.11, "structure_Å": "F 0.00 0.00 0.00; B -0.19 0.85 -1.00; F 0.78 1.65 -1.40; F -0.83 0.13 -2.21; Cl -1.93 1.85 -0.79; H -1.73 0.79 -1.93"}]}], "rates": {"°C": [100, 200, 300, 400], "log10_rate_constant_cm3_per_molecule_and_s": {"ωB97M-V": [-28.4, -25.1, -22.9, -21.3], "PW6B95-D3(BJ)": [-28.7, -25.3, -23.1, -21.5], "PBE0-D3(BJ)": [-27.2, -24.1, -22.1, -20.6], "r²SCAN-D4": [-26.3, -23.4, -21.5, -20.2], "CCSD(T)": [-30.2, -26.5, -24.1, -22.3], "range": [3.9, 3.1, 2.6, 2.1]}, "ωB97M-V_log10_chance_per_collision": [-19.0, -15.8, -13.6, -12.1], "ωB97M-V_limited_at_300_°C_by": "a saddle", "ωB97M-V_tunnelling_factor_at_the_highest_saddle": [1.8, 1.4, 1.3, 1.2]}, "run_times": ["search over shapes, conformers and spins, with the learned potential OrbMol-v2, 4 runs (2 to 4 atoms): 10 to 13 s each on 4 vCPUs (AMD EPYC).", "ωB97X-D3(BJ) relaxations and vibrations, and single points in four functionals, in PySCF, 4 runs (2 to 4 atoms): 8 to 55 s each on 4 vCPUs (AMD EPYC).", "search for a reaction's path, with the learned potential OrbMol-v2, 2 runs (6 atoms): 87 to 172 s each on 16 vCPUs (AMD EPYC).", "ωB97X-D3(BJ) saddle search and vibrations, and single points in four functionals, in PySCF (6 atoms): 254 s on 8 vCPUs (AMD EPYC).", "CCSD(T) in a triple-zeta basis, and MP2 in that and a quadruple-zeta one, in PySCF (6 atoms): 257 s on 8 vCPUs (AMD EPYC).", "CCSD(T) in a triple-zeta basis, and MP2 in that and a quadruple-zeta one, in PySCF, 4 runs (2 to 4 atoms): 4 to 52 s each on 4 vCPUs (AMD EPYC)."]}